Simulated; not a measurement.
{"formula": "Fr2SbF8", "space_group": "C2/m", "property": "relaxed structure and formation energy", "method": {"name": "r²SCAN", "program": "dft", "known_error": "On oxides and halides in our tests, it missed measured formation enthalpies by 0.07 eV per atom and volumes by 1% on average."}, "notes": ["DFT took every step of the relaxation. No distortion of lower symmetry was looked for, except any that an order of spins or orbitals brings, so the crystal may be unstable against one.", "The values with spin–orbit coupling rest on a further run, with no atom moved and the spins started along c. All the others leave it out.", "The hull is built from a list of measured and predicted phases of these elements, in the same method. Most of those were relaxed by a learned potential and then loosely by DFT, which in a few left the potential's cell as it was.", "A label such as F1 counts that element's sites, in the structure's order.", "The formation energy is relative to bcc Fr (a calculated form, as the solid has never been made), rhombohedral Sb and F₂ molecules.", "Our list of phases has no other structure of this formula, so none was compared.", "Nearly all the compounds of Fr from which the hull is built are copies of like elements' compounds, so a missing competing phase is likelier than usual.", "Francium has no stable isotope, so this crystal is radioactive.", "Where the moments lie on non-metals, the gap in r²SCAN can be far narrower than a hybrid functional's.", "r²SCAN can choose the wrong magnetic order, or give one to a crystal that really has none."], "caution": "Some of these results are doubtful; see the notes after them.", "structure": {"cell": {"a": 12.534, "b": 8.82, "c": 5.33, "beta": 112.41}, "sites": [["Fr", "4i", 0.3247, 0, 0.7117], ["Sb", "2a", 0, 0, 0], ["F", "4i", 0.0887, 0, 0.7827], ["F", "4i", 0.4403, 0, 0.3136], ["F", "8j", 0.0994, 0.1515, 0.2222]], "relaxed_in": "r²SCAN", "before_relaxation": {"source": "a guess, made by putting other elements into another crystal's structure, with its cell estimated from like compounds, by learned potentials and a fit to DFT's volumes", "space_group": "C2/m", "cell": {"a": 12.283, "b": 8.839, "c": 5.333, "beta": 112.67}, "sites": [["Fr", "4i", 0.3262, 0, 0.7086], ["Sb", "2a", 0, 0, 0], ["F", "4i", 0.0946, 0, 0.7846], ["F", "4i", 0.4373, 0, 0.3077], ["F", "8j", 0.1026, 0.154, 0.2301]]}}, "values": {"formation_energy_eV_per_atom": -2.521, "energy_above_hull_meV_per_atom": 45, "band_gap_eV": 2.43, "gap_is_direct": true, "least_direct_gap_eV": 2.43, "density_g_per_cm3": 4.39, "volume_Å3_per_atom": 24.76, "magnetic_order": "ferromagnetic", "kind_of_order_is_decided_in_this_method": false, "net_moment_μB_per_formula_unit": 1.0, "formation_energy_with_spin_orbit_eV_per_atom": -2.517, "band_gap_with_spin_orbit_eV": 2.41, "dimensions_of_bonding": 3, "is_polar": false, "nearest_neighbours_Å": {"Sb–F": 1.89, "F–F": 1.98, "Fr–F": 2.97}, "neighbours": {"Fr": "8 F at 2.97 to 3.31 Å", "Sb": "6 F (2 at 1.89 and 4 at 1.90 Å) [SbF₆ octahedron]", "F1": "1 Sb at 1.89 Å and 1 Fr at 3.12 Å", "F2": "1 F at 1.98 Å and 3 Fr (1 at 2.97, 1 at 2.99 and 1 at 3.00 Å)", "F3": "1 Sb at 1.90 Å and 2 Fr at 3.20 and 3.31 Å"}, "lowest_mixture_of_other_formulas": [{"formula": "FrSbF6", "space_group": "R-3", "share_of_atoms": 0.727, "formation_energy_eV_per_atom": -2.781, "structure_is_by_analogy": true}, {"formula": "FrF2", "space_group": "I4/mmm", "share_of_atoms": 0.273, "formation_energy_eV_per_atom": -1.992, "structure_is_by_analogy": true}], "energy_above_that_mixture_meV_per_atom": 45}, "notes_on_the_results": {"notes": ["The lowest orders that were compared lie within 1 meV per magnetic atom of each other, so in this method the crystal would order only below about 10 K, if at all, unless other pairs of spins couple more strongly.", "Started from a learned potential's guess instead, DFT relaxes the crystal into another form, which isn't clearly lower.", "The relaxed crystal is itself among the listed phases, one built by analogy with a form of Cs₂SbF₈.", "The magnetic order is undecided, since the lowest states are too close to rank with confidence.", "The band gap is direct, at the zone-boundary point k = (1, 0, 0). Both edges of the gap belong to the minority spin. The valence bands are as high at Γ, to within 0.01 eV. The conduction bands are as low at the zone-boundary point k = (0.5, 0.5, 0), to within 0.01 eV. Here k is in the reciprocal axes of the conventional cell."]}, "run_times": {"relaxation_and_ground_state": ["The learned potential PET-MAD, first guess at the structure, which DFT may not use (11 atoms): 11 s on 4 vCPUs (Intel Xeon).", "r²SCAN single point, 13 runs: from 8 s (11 atoms, 36 k-points, light settings) to 69 s (22 atoms, 18 k-points, spin-polarised, light settings) on 4 vCPUs, summing to 7.3 min.", "r²SCAN single point, 27 runs (spin-polarised): from 12 s (11 atoms, 135 k-points, light settings) to 3.7 min (22 atoms, 60 k-points, light settings) on 16 vCPUs, summing to 21 min.", "r²SCAN relaxation, 3 runs (11 atoms, spin-polarised): from 20 s (36 k-points, 4 steps) to 2.8 min (144 k-points, 11 steps) on 16 vCPUs (Intel Xeon), summing to 3.6 min.", "r²SCAN single point with band energies, 2 runs (11 atoms, 144 k-points, spin-polarised): 29 s (bands at 29 k-points) and 30 s (bands at 87 k-points) on 16 vCPUs (Intel Xeon).", "r²SCAN single point with band energies (11 atoms, 24 k-points, bands at 16 k-points, spin-polarised): 41 s on 4 vCPUs (Intel Xeon).", "r²SCAN+SOC single point with band energies (11 atoms, 24 k-points, bands at 16 k-points): 60 s on 16 vCPUs (Intel Xeon).", "Together these used 7.7 vCPU-hours."]}}